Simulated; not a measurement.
{"what": "One Ar atom of 50 eV hits Si(100)-(2×1), with one Cl on each dimer atom, at 75° from the normal, as an ion from a plasma would", "aimed_at": "point 2 of an evenly scattered sequence, travelling at 36° from the x axis", "series": "Other records change one of the energy, the projectile, the angle, the aim and the surface.", "method": "Born–Oppenheimer dynamics on r²SCAN forces from plane-wave PAW DFT in VASP, at a cutoff of 400 eV, with the PAW files Si_GW, H_GW, Cl_h and Ar_GW, the Γ point, Gaussian smearing of 0.08 eV and no dipole correction. Our script moved the atoms by velocity Verlet, with a varying time step. The slab was relaxed in r²SCAN, to forces of 0.03 eV/Å, and starts at rest, with no thermal or zero-point motion. The Ar arrives as a neutral atom with 50 eV far from the surface, and stands for an ion that has been neutralised on its way in. The atoms at the slab's back are on weak springs, with friction and a mass of at least 16 daltons, so that they take up the shock as a deep solid would. Atoms over 6.1 Å to the side of the first contact have a weaker friction, which takes up what would have spread sideways, unless the projectile has touched them or they're off their sites. Spin-polarised states are tried as atoms come loose. They're also tried every 70 steps while a bond is broken. If a trial's state is lower, and the atom or group that gains the moment is loose, that gets the difference back as motion, having been pulled back by too high a state. Otherwise the difference is lost. Whatever comes clear of the slab is taken out of the cell, and its energy is corrected for the rest of its way by calculating it and the slab apart. The run ends 60 fs after the last atom had 1 eV or was on its way out, or at a limit of time or steps. It goes on for up to 510 fs after the hardest collision while a halogen, or a projectile heavier than He, is driven in and most of the energy is potential, since it may then rebound. This one first stopped at 180 fs, and was continued in case a displaced atom had been slow only at its turning point. If a bond has changed, an atom other than H is over 2 Å from its place, or the slab has gained or lost an atom, it's then relaxed with its back held, which is a sudden quench.", "surface": "The slab was cut from the bulk crystal, with 7 atomic layers and an H-capped back. The lowest 2 layers and their H are held. For this impact it was repeated sideways, to 2 times the area and thickened by 2.7 Å of its crystal. The cell is Si₁₄₄Cl₁₆H₃₂, over 236 Å², and 13.6 Å thick. Here only 64 atoms count as its back, and the rest are free.", "known_errors": "This is one trajectory, and no yield or mean. The first collision changes smoothly with the aim and the energy, but what leaves and what damage stays can change wholly with a shift of a few tenths of an Å, as a real surface's vibrations would bring. The surface is undamaged, where one under a plasma is soon disordered. The electrons stay in their ground state, so an ion's neutralisation energy and any heating of the electrons are left out. The usual cells' sizes and frictions were tested with the learned potential NEP89 and a ZBL repulsion, on 780 impacts of Ar at 25 to 75 eV on 13 surfaces, against cells of about 800 to 1,500 atoms, which for the amorphous ones were wider but no deeper. The projectile's fate was the same in 97%, and the energy that it kept differed by a mean 0.4% of the impact's. Where either cell lost an atom off its top, both lost as many in about 70%. The counts of broken bonds differed by 28% of their mean. This sort of impact hasn't been checked against measurements.", "depths": "Depths count down from the host's top, which is the highest atom of its own elements in the slab at rest, outside any loose molecule, and are negative above that. Bonds are judged by distance.", "first_atoms_near_the_line_of_flight_in_r²SCAN": [{"atom": "Cl", "depth_Å": -1.94, "off_the_line_by_Å": 0.97, "bonded_to": "1 Si", "its_shortest_bond_Å": 2.06, "Bader_charge_e": -0.74}, {"atom": "Cl", "depth_Å": -1.94, "off_the_line_by_Å": 0.7, "bonded_to": "1 Si", "its_shortest_bond_Å": 2.06, "Bader_charge_e": -0.74}, {"atom": "Cl", "depth_Å": -1.94, "off_the_line_by_Å": 1.64, "bonded_to": "1 Si", "its_shortest_bond_Å": 2.06, "Bader_charge_e": -0.74}, {"atom": "Si", "depth_Å": 2.45, "off_the_line_by_Å": 1.72, "bonded_to": "4 Si", "its_shortest_bond_Å": 2.37}], "outcome_in_r²SCAN": "The Ar is reflected, and keeps 44.44 eV (88.9% of its energy). Nothing else leaves within 567 fs. No bond is left broken or new.", "the_trajectory_in_r²SCAN": {"fs": 567, "steps": 288, "the_projectile's_greatest_depth_Å": -3.66, "its_closest_approaches_Å": {"Cl": 1.86}, "what_came_clear": [{"what": "Ar", "through": "the top", "clear_after_fs": 119, "kinetic_energy_far_away_eV": 44.44, "degrees_from_the_normal": 75, "turned_by_degrees": 30, "cost_of_the_rest_of_its_way_when_taken_out_eV": 0.01}], "greatest_kinetic_energy_of_one_of_the_slab's_atoms_eV": {"Si": {"in_the_trajectory": 2.24, "from_a_head-on_collision_of_two_free_atoms": 48.48}, "Cl": {"in_the_trajectory": 3.07, "from_a_head-on_collision_of_two_free_atoms": 49.82}}, "where_the_energy_is_at_the_end_eV": {"the_motion_of_all_that_left": 44.44, "the_motion_of_all_that_stayed": 1.35, "potential_energy": 1.07, "taken_up_by_friction": 3.04, "lost_by_the_total's_error": 0.1}, "some_steps": {"columns": ["fs", "the projectile's depth, Å", "its kinetic energy, eV", "its nearest atom, Å", "the slab's kinetic energy, eV", "the potential energy, eV"], "rows": [[0.8, -5.29, 50.02, "Cl 3.72", 0.0, -0.02], [5.0, -5.12, 50.03, "Cl 3.42", 0.0, 0.0], [9.2, -4.96, 50.03, "Cl 3.21", 0.0, 0.02], [13.4, -4.79, 50.03, "Cl 3.14", 0.0, 0.04], [17.6, -4.62, 50.06, "Cl 3.19", 0.0, 0.03], [21.7, -4.46, 50.04, "Cl 3.16", 0.0, 0.05], [25.9, -4.29, 49.74, "Cl 2.70", 0.01, 0.38], [30.1, -4.13, 48.75, "Cl 2.34", 0.03, 1.36], [51.5, -3.68, 46.02, "Cl 2.11", 0.9, 3.33], [56.9, -3.66, 41.87, "Cl 1.86", 2.08, 6.33], [69.5, -3.98, 44.28, "Cl 2.83", 3.78, 2.18], [96.2, -4.95, 44.43, "Cl 3.40", 2.76, 3.03], [118.4, -5.82, 44.45, "Cl 4.08", 2.1, 3.64], [159.4, null, null, null, 2.05, 3.59], [537.4, null, null, null, 1.47, 1.14]]}}, "the_hardest_collision": {"about": "The step with the greatest force on the projectile, before anything had left. Its potential energy counts from the slab at rest and the projectile far away, and is a single point in each method on r²SCAN's structures. ", "fs": 56.9, "depth_Å": -3.66, "nearest_atom": "Cl", "distance_Å": 1.86, "r²SCAN_force_eV_per_Å": 17.5, "the_projectile's_kinetic_energy_eV": 41.87, "potential_energy_eV": {"r²SCAN": 6.33, "r²SCAN+rVV10": 6.23, "PBEsol": 5.8, "RPBE": 6.52}, "the_methods'_spread": "0.72 eV, which is 1% of the impact's energy"}, "starting_structure": {"about": "36 atoms at and beneath the first contact, relaxed in r²SCAN. All places are in Cartesian Å, with x and y from the aim, and z from the host's top. The line of flight crosses x = y = 0 at z = 3.93.", "cell": [[10.872, 10.872, 0.0], [-10.872, 10.872, 0.0], [0.0, 0.0, 27.6]], "r²SCAN_gap_on_these_k-points_eV": 1.22, "atoms": ["Cl 0.22 -0.47 1.94", "Cl -2.50 -3.18 1.94", "Cl 2.93 2.25 1.94", "Cl -2.48 2.23 1.93", "Cl -5.20 -0.49 1.93", "Cl 2.96 -3.20 1.93", "Cl 0.24 -5.92 1.93", "Cl 0.24 4.95 1.93", "Si -0.27 0.02 0.00", "Si -2.99 -2.69 0.00", "Si 2.44 2.74 0.00", "Si -1.98 1.74 0.00", "Si -4.70 -0.98 0.00", "Si 3.45 -3.70 0.00", "Si 0.73 4.45 0.00", "Si 0.73 -6.42 0.00", "Si -1.20 -1.77 -1.21", "Si 1.52 0.95 -1.21", "Si -3.91 -4.49 -1.21", "Si -3.78 0.81 -1.21", "Si -1.06 3.53 -1.21", "Si 1.66 -4.62 -1.21", "Si 4.37 -1.90 -1.21", "Si -6.50 -1.90 -1.21", "Si 0.23 -3.19 -2.45", "Si 2.95 -0.48 -2.45", "Si -5.21 2.24 -2.45", "Si -2.49 -5.91 -2.45", "Si -2.48 -0.48 -2.69", "Si 0.23 2.24 -2.69", "Si -5.20 -3.20 -2.69", "Si 1.59 -1.84 -3.84", "Si -1.13 -4.56 -3.84", "Si -1.12 0.88 -4.02", "Si -3.84 -1.84 -4.02", "Si 0.26 -0.51 -5.29"]}, "run_times": ["r²SCAN relaxation in VASP (192 atoms): 1,309 s on 32 vCPUs (AMD EPYC).", "single points of a free atom or molecule in VASP, in several spin states (r²SCAN) (1 atoms): 32 s on 16 vCPUs (AMD EPYC).", "a leg of a r²SCAN trajectory in VASP, 4 runs (193 atoms): 6,031 to 7,346 s each on 32 vCPUs (AMD EPYC).", "r²SCAN relaxation in VASP, after an impact (192 atoms): 1,761 s on 32 vCPUs (Intel Xeon).", "single points in VASP (r²SCAN, r²SCAN+rVV10, PBEsol, RPBE), 2 runs (192 to 193 atoms): 437 to 635 s each on 32 vCPUs (AMD EPYC).", "single points of a free atom or molecule in VASP, in several spin states (r²SCAN, r²SCAN+rVV10, PBEsol, RPBE) (1 atoms): 54 s on 16 vCPUs (AMD EPYC).", "r²SCAN single point in VASP, with Bader's charges by critic2 (192 atoms): 836 s on 32 vCPUs (Intel Xeon)."]}